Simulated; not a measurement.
{"material": "P-1 HfZrO₄(001) [baddeleyite (001)] on I4/mcm Ba₃SiO₅(001)", "family": "junctions of semiconductors and insulators", "design": {"substrate": "Ba3SiO5", "film": "HfZrO4", "fit": 1}, "method": "One abrupt interface between two stoichiometric slabs in vacuum, at 0 K, with the film strained to the substrate. Indices are on the axes of each space group's standard setting. Each crystal was relaxed beforehand in r²SCAN+rVV10 in VASP. The learned potential PET-MAD ranked its faces and endings, and with D3 chose the arrangement, and but for magnetic metals and some other magnets set the film's thinning and inner displacements and each slab's far face, which DFT holds as they are. r²SCAN+rVV10 in our DFT code (PAW, 480 eV, dipole correction) relaxed up to 6 Å on each side of the interface, and the same atoms of each slab alone, for up to three pairs of endings. The values are those of the pair with the highest work of separation less the cost of its two cuts, which is the potential's less what the bare slabs gain in DFT. Band edges are those of the unstrained bulk crystals in HSE06, plus any spin–orbit shift from r²SCAN in VASP, lined up by the atoms' potentials in each slab's middle, and followed to the interface along any field there.", "check_against_measurements": {"summary": "The valence offsets were compared with published measurements on 103 pairs, whatever face was measured, and the conduction offsets on 40, many of them derived from measured gaps. They were 0.91 and 0.93 eV off (root mean square). Half of the valence offsets were within 0.38 eV, but 19 missed by over 1 eV, and the worst by 3.9 eV. Sorted afterwards, those with a face that is said to be made neutral by a partly filled plane, or with a warning of a field, did no better than predicting no change, and those with a gap of over 6 eV were about 1.2 eV off. The work and the dipole are unchecked. About a fifth of the library was added after this comparison: most of its magnets, ordered alloys and semimetals, every crystal of over 24 atoms, and those with Pr, Nd or a noble gas.", "properties": {"valence offset": {"bar": "missed, with a mean error in a change of 0.92 eV, against a bar of 0.35 and 1.76 for predicting no change", "least_change_taken_as_resolved": "0.95 eV"}, "conduction offset": {"bar": "missed, with a mean error in a change of 0.70 eV, against a bar of 0.35 and 1.42 for predicting no change", "least_change_taken_as_resolved": "0.95 eV"}}}, "known_limit": "Our DFT code often warns that a k-mesh, which is shifted off Γ, lacks the crystal's symmetry. For 107 bulk crystals with that warning, the HSE06 gaps were within 0.1 eV of VASP's. Its effect on the slabs is untested.", "warnings": ["HfZrO₄ is a small ordered cell, which stands for a crystal whose mixed atoms are usually disordered. Its gap and band edges may differ from a random one's by a few tenths of an eV.", "Nothing tests how far the two crystals would react in time, or whether this interface could be grown. Other faces, endings or oxygen contents can give very different values."], "caution": "Some of these results are doubtful; see the notes after them.", "substrate": {"formula": "Ba3SiO5", "space_group": "I4/mcm", "lattice_lengths_A": [7.252, 7.252, 11.241], "face": "(001)", "cells_in_the_ending": 1, "outer_planes_before_relaxing": "Ba₂O, O₄ at 1.8 Å, Ba₂Si₂ at 2.8 Å (the cut goes through a plane of Ba₄O₂, and leaves it partly filled, with Ba₂O)", "on_the_relaxed_bare_face": "each element's outermost atom lies at a depth of 0.0 Å for O, 0.1 Å for Ba and 2.6 Å for Si", "hse06_gap_eV": 4.94, "r2scan_rvv10_gap_without_spin_orbit_coupling_eV": 3.93, "spin_orbit_coupling_included": true, "bare_ionisation_energy_eV": 3.02, "bare_electron_affinity_eV": -1.92}, "film": {"formula": "HfZrO4", "space_group": "P-1", "lattice_lengths_A": [5.118, 5.194, 5.295], "face": "(001)", "cells_in_the_ending": 1, "outer_planes_before_relaxing": "O, ZrO at 0.8 Å, HfO at 1.6 Å, O₂ at 2.5 Å (the cut goes through a plane of O₂, and leaves it partly filled, with O)", "on_the_relaxed_bare_face": "each element's outermost atom lies at a depth of 0.0 Å for O, 0.9 Å for Zr and 1.2 Å for Hf", "note": "The lattice lengths are the unstrained crystal's, and the bare levels the strained film's.", "hse06_gap_eV": 5.37, "r2scan_rvv10_gap_without_spin_orbit_coupling_eV": 4.29, "spin_orbit_coupling_included": true, "bare_ionisation_energy_eV": 8.3, "bare_electron_affinity_eV": 2.93}, "fit": "2 cells of HfZrO₄(001) on 1 of Ba₃SiO₅(001), with [1-10] along [100], in 52.6 Å² and 168 atoms; the film is strained by +0.2% and −1.3% in the plane and +0.5% along its normal", "values": {"valence_offset_eV": -1.86, "conduction_offset_eV": -1.43, "work_of_separation_J_per_m2": 1.65, "shortest_distance_across_A": 1.9, "interface_dipole_eV": 3.43, "alignment": "staggered (type II), with the lower conduction edge in HfZrO₄ and the higher valence edge in Ba₃SiO₅"}, "standard_errors": {}, "definitions": {"valence_offset_eV": "The film's valence edge less the substrate's.", "conduction_offset_eV": "The film's conduction edge less the substrate's.", "work_of_separation_J_per_m2": "The energy to part the interface into two relaxed slabs, with the film still strained.", "shortest_distance_across_A": "The shortest distance between an atom of the substrate and one of the film.", "interface_dipole_eV": "How far joining raises the film's levels against the substrate's, from where a common vacuum level puts them."}, "search": ["the learned potential PET-MAD, with D3's dispersion, relaxed 64 placings of 2 pairs of endings, and has a work of separation of 1.68 J/m² for this one", "Ba₃SiO₅ ends, before relaxing and in one cell of its face, in Ba₂O, O₄ at 1.8 Å, Ba₂Si₂ at 2.8 Å (the cut goes through a plane of Ba₄O₂, and leaves it partly filled, with Ba₂O)", "HfZrO₄ ends, before relaxing and in one cell of its face, in O, ZrO at 0.8 Å, HfO at 1.6 Å, O₂ at 2.5 Å (the cut goes through a plane of O₂, and leaves it partly filled, with O)", "HfZrO₄'s indices are on its ordered cell's axes, and its (001) is the (001) face of its parent baddeleyite"], "other_endings": ["in the same DFT with HfZrO₄ ending in O, HfO at 0.8 Å, ZrO at 1.5 Å, O₂ at 2.5 Å (the cut goes through a plane of O₂, and leaves it partly filled, with O), which ranks 0.10 J/m² behind: valence offset −1.40 eV, conduction offset −0.97 eV, dipole +3.97 eV and work of separation 1.57 J/m², with a bare ionisation energy of 8.38 eV for HfZrO₄ and Hf–O nearest across (its joined cell's furthest atom, of O, moved 2.44 Å; less sure, for states deep in a bare slab's gap, a rearranged joined cell and the start of a reaction or of mixing)"], "bonding": "shortest distance across 1.90 Å (Zr–O, the film's atom first); contacts within 1.17 times their covalent radii and 0.7 Å of both atoms' shortest: Zr–O 1.9 per nm² at 1.90 Å, O–Ba 7.6 per nm² at 2.61–2.89 Å", "structure": {"cell_A": [[7.252, 0.0, 0.0], [0.0, 7.252, 0.0], [0.0, 0.0, 60.48]], "symbols": "Ba Ba O O O O O Ba Ba Si Si O O O O Ba Ba Ba Ba O O O O O O Ba Ba Si Si O O O O Ba Ba Ba Ba O O O O O O Ba Ba Si Si O O O O Ba Ba Ba Ba O O O O O O Ba Ba Si Si O O O O Ba Ba O O O Zr Hf O O O O Hf Zr O O O O Zr Hf O O O O Hf Zr O O O O Zr Hf O O O O Hf Zr O O O O Zr Hf O O O O Hf Zr O O O O Zr Hf O O O O Hf Zr O O O O Zr Hf O O O O Hf Zr O O O O Zr Hf O O O O Hf Zr O O O O Zr Hf O O O O Hf Zr O O", "substrate_atoms": 72, "positions_from_the_learned_potential_A": [[6.09, 1.93, 7.91], [1.16, 5.32, 7.91], [7.24, 7.24, 7.85], [4.51, 1.06, 9.62], [6.27, 4.45, 9.51], [2.74, 6.19, 9.61], [0.99, 2.77, 9.53], [0.0, 0.0, 10.64], [3.63, 3.63, 10.58], [0.0, 3.62, 10.51], [3.63, 7.25, 10.49], [6.38, 2.66, 11.52], [4.6, 6.38, 11.52], [0.88, 4.6, 11.51], [2.65, 0.86, 11.52], [2.31, 5.93, 13.32], [4.94, 1.32, 13.32], [1.32, 2.31, 13.32], [5.93, 4.94, 13.32], [3.63, 3.63, 13.32], [0.0, 0.0, 13.32], [0.93, 4.55, 15.15], [2.7, 0.93, 15.15], [6.32, 2.7, 15.15], [4.55, 6.32, 15.15], [3.63, 3.63, 16.14], [0.0, 0.0, 16.14], [3.63, 0.0, 16.14], [0.0, 3.63, 16.14], [2.7, 6.32, 17.12], [0.93, 2.7, 17.12], [4.55, 0.93, 17.12], [6.32, 4.55, 17.12], [5.93, 2.31, 18.95], [1.32, 4.94, 18.95], [4.94, 5.93, 18.95], [2.31, 1.32, 18.95], [0.0, 0.0, 18.95], [3.63, 3.63, 18.95], [4.55, 0.93, 20.77], [6.32, 4.55, 20.77], [2.7, 6.32, 20.77], [0.93, 2.7, 20.77], [0.0, 0.0, 21.76], [3.63, 3.63, 21.76], [0.0, 3.63, 21.76], [3.63, 0.0, 21.76], [6.32, 2.7, 22.74], [4.55, 6.32, 22.74], [0.93, 4.55, 22.74], [2.7, 0.93, 22.74], [2.31, 5.95, 24.59], [4.94, 1.31, 24.58], [1.3, 2.31, 24.62], [5.96, 4.93, 24.57], [3.6, 3.63, 24.6], [0.01, 0.02, 24.59], [0.88, 4.55, 26.33], [2.73, 0.89, 26.45], [6.26, 2.73, 26.35], [4.63, 6.38, 26.28], [3.61, 3.65, 27.23], [7.22, 7.24, 27.3], [3.69, 7.18, 27.39], [7.21, 3.63, 27.38], [2.84, 6.11, 28.27], [0.94, 2.63, 28.21], [4.61, 0.8, 28.42], [6.24, 4.62, 28.25], [4.88, 5.63, 30.12], [2.38, 1.68, 30.07], [3.33, 3.72, 31.23], [1.66, 3.41, 52.63], [5.44, 3.6, 52.32], [3.46, 3.38, 51.74], [7.24, 3.47, 51.45], [3.39, 5.16, 50.95], [0.32, 5.37, 50.56], [1.89, 3.26, 50.05], [6.14, 3.48, 49.55], [2.14, 5.11, 49.14], [5.99, 5.33, 48.75], [4.0, 4.98, 48.36], [0.63, 5.69, 47.79], [2.06, 3.6, 47.47], [5.94, 4.36, 46.81], [3.96, 3.91, 46.51], [0.58, 4.15, 46.08], [0.13, 2.17, 45.77], [0.9, 6.03, 45.1], [2.41, 3.85, 44.87], [6.81, 4.08, 44.19], [2.74, 5.73, 43.89], [6.61, 5.97, 43.46], [1.0, 1.9, 43.16], [1.25, 6.29, 42.48], [2.66, 4.2, 42.25], [6.55, 4.97, 41.56], [0.93, 0.91, 41.26], [1.18, 4.77, 40.83], [0.74, 2.79, 40.52], [1.51, 6.65, 39.85], [3.02, 4.47, 39.62], [0.16, 4.7, 38.94], [6.97, 2.72, 38.64], [7.21, 6.58, 38.21], [1.6, 2.52, 37.91], [1.86, 6.91, 37.22], [3.27, 4.81, 36.91], [7.2, 5.52, 36.28], [1.54, 1.52, 36.01], [1.8, 5.36, 35.48], [1.54, 3.35, 35.03], [5.79, 3.6, 34.7], [3.68, 5.14, 34.21], [0.8, 5.28, 33.54], [0.16, 3.34, 33.36], [0.6, 0.06, 32.98], [0.84, 1.92, 32.12], [5.95, 3.89, 32.09], [5.29, 7.03, 52.63], [1.81, 7.23, 52.32], [7.08, 7.01, 51.74], [3.62, 7.09, 51.45], [7.02, 1.54, 50.95], [3.95, 1.74, 50.56], [5.51, 6.89, 50.05], [2.51, 7.1, 49.55], [5.77, 1.48, 49.14], [2.36, 1.7, 48.75], [0.37, 1.35, 48.36], [4.26, 2.06, 47.79], [5.68, 7.23, 47.47], [2.32, 0.73, 46.81], [0.33, 0.29, 46.51], [4.2, 0.53, 46.08], [3.76, 5.8, 45.77], [4.53, 2.4, 45.1], [6.04, 0.22, 44.87], [3.18, 0.45, 44.19], [6.36, 2.1, 43.89], [2.98, 2.34, 43.46], [4.62, 5.52, 43.16], [4.88, 2.67, 42.48], [6.29, 0.58, 42.25], [2.92, 1.35, 41.56], [4.56, 4.53, 41.26], [4.8, 1.14, 40.83], [4.36, 6.42, 40.52], [5.13, 3.02, 39.85], [6.64, 0.84, 39.62], [3.79, 1.07, 38.94], [3.34, 6.34, 38.64], [3.59, 2.96, 38.21], [5.22, 6.14, 37.91], [5.48, 3.29, 37.25], [6.89, 1.19, 37.02], [3.53, 1.91, 36.35], [5.19, 5.16, 36.0], [5.41, 1.76, 35.65], [5.0, 7.04, 35.27], [2.09, 0.02, 34.62], [7.17, 1.4, 34.44], [4.23, 1.76, 33.72], [4.03, 7.07, 33.36], [4.21, 3.59, 32.92], [5.83, 6.92, 32.41], [2.56, 7.04, 32.0]], "relaxed_positions_A": [[6.09, 1.93, 7.91], [1.16, 5.32, 7.91], [7.24, 7.24, 7.85], [4.51, 1.06, 9.62], [6.27, 4.45, 9.51], [2.74, 6.19, 9.61], [0.99, 2.77, 9.53], [0.0, 0.0, 10.64], [3.63, 3.63, 10.58], [0.0, 3.62, 10.51], [3.63, 7.25, 10.49], [6.38, 2.66, 11.52], [4.6, 6.38, 11.52], [0.88, 4.6, 11.51], [2.65, 0.86, 11.52], [2.31, 5.93, 13.32], [4.94, 1.32, 13.32], [1.32, 2.31, 13.32], [5.93, 4.94, 13.32], [3.63, 3.63, 13.32], [0.0, 0.0, 13.32], [0.93, 4.55, 15.15], [2.7, 0.93, 15.15], [6.32, 2.7, 15.15], [4.55, 6.32, 15.15], [3.63, 3.63, 16.14], [0.0, 0.0, 16.14], [3.63, 0.0, 16.14], [0.0, 3.63, 16.14], [2.7, 6.32, 17.12], [0.93, 2.7, 17.12], [4.55, 0.93, 17.12], [6.32, 4.55, 17.12], [5.93, 2.31, 18.95], [1.32, 4.94, 18.95], [4.94, 5.93, 18.95], [2.31, 1.32, 18.95], [0.0, 0.0, 18.95], [3.63, 3.63, 18.95], [4.55, 0.93, 20.77], [6.32, 4.55, 20.77], [2.7, 6.32, 20.77], [0.93, 2.7, 20.77], [0.0, 0.0, 21.76], [3.63, 3.63, 21.76], [0.0, 3.63, 21.76], [3.63, 0.0, 21.76], [6.32, 2.7, 22.74], [4.55, 6.32, 22.74], [0.93, 4.55, 22.74], [2.7, 0.93, 22.74], [2.31, 5.96, 24.58], [4.93, 1.31, 24.57], [1.29, 2.32, 24.61], [5.96, 4.93, 24.56], [3.6, 3.63, 24.62], [0.01, 0.01, 24.63], [0.88, 4.54, 26.34], [2.75, 0.93, 26.46], [6.26, 2.72, 26.36], [4.6, 6.36, 26.3], [3.6, 3.65, 27.2], [7.23, 7.24, 27.29], [3.68, 7.19, 27.39], [7.21, 3.63, 27.38], [2.79, 6.15, 28.28], [0.93, 2.62, 28.21], [4.62, 0.77, 28.45], [6.24, 4.62, 28.26], [4.85, 5.63, 30.08], [2.39, 1.66, 30.03], [3.31, 3.72, 31.26], [1.67, 3.4, 52.63], [5.45, 3.6, 52.32], [3.47, 3.38, 51.74], [7.25, 3.46, 51.45], [3.4, 5.16, 50.94], [0.33, 5.36, 50.56], [1.89, 3.26, 50.05], [6.14, 3.47, 49.54], [2.15, 5.1, 49.13], [5.99, 5.32, 48.75], [4.01, 4.97, 48.36], [0.64, 5.68, 47.79], [2.06, 3.6, 47.47], [5.95, 4.35, 46.81], [3.96, 3.91, 46.51], [0.58, 4.15, 46.08], [0.14, 2.17, 45.77], [0.91, 6.02, 45.1], [2.42, 3.84, 44.87], [6.82, 4.07, 44.19], [2.74, 5.72, 43.89], [6.62, 5.96, 43.46], [1.0, 1.89, 43.16], [1.26, 6.29, 42.47], [2.67, 4.2, 42.24], [6.55, 4.97, 41.55], [0.94, 0.9, 41.26], [1.19, 4.76, 40.83], [0.74, 2.78, 40.52], [1.51, 6.64, 39.85], [3.02, 4.46, 39.62], [0.17, 4.69, 38.94], [6.97, 2.71, 38.64], [7.22, 6.58, 38.21], [1.6, 2.51, 37.91], [1.87, 6.9, 37.23], [3.27, 4.8, 36.92], [7.2, 5.52, 36.29], [1.55, 1.51, 36.01], [1.8, 5.35, 35.48], [1.55, 3.34, 35.05], [5.8, 3.6, 34.71], [3.7, 5.13, 34.22], [0.82, 5.27, 33.55], [0.17, 3.33, 33.36], [0.63, 0.05, 32.97], [0.86, 1.91, 32.12], [5.96, 3.87, 32.09], [5.3, 7.03, 52.63], [1.82, 7.22, 52.32], [7.09, 7.0, 51.74], [3.62, 7.09, 51.45], [7.02, 1.53, 50.94], [3.95, 1.74, 50.56], [5.52, 6.88, 50.05], [2.52, 7.1, 49.54], [5.77, 1.48, 49.13], [2.37, 1.7, 48.75], [0.38, 1.35, 48.36], [4.26, 2.06, 47.79], [5.69, 7.22, 47.47], [2.32, 0.72, 46.81], [0.34, 0.28, 46.51], [4.21, 0.52, 46.08], [3.77, 5.79, 45.77], [4.54, 2.4, 45.1], [6.05, 0.22, 44.87], [3.19, 0.45, 44.19], [6.37, 2.09, 43.89], [2.99, 2.33, 43.46], [4.63, 5.52, 43.16], [4.88, 2.66, 42.47], [6.3, 0.57, 42.24], [2.93, 1.34, 41.55], [4.57, 4.53, 41.26], [4.81, 1.14, 40.83], [4.37, 6.41, 40.52], [5.14, 3.02, 39.85], [6.65, 0.83, 39.62], [3.79, 1.07, 38.94], [3.35, 6.34, 38.64], [3.59, 2.95, 38.21], [5.23, 6.14, 37.91], [5.49, 3.29, 37.26], [6.89, 1.19, 37.02], [3.54, 1.9, 36.35], [5.19, 5.15, 35.99], [5.42, 1.76, 35.64], [5.01, 7.04, 35.27], [2.1, 0.01, 34.62], [7.17, 1.39, 34.44], [4.24, 1.75, 33.73], [4.05, 7.06, 33.36], [4.21, 3.58, 32.92], [5.84, 6.91, 32.42], [2.58, 7.03, 32.01]], "largest_force_eV_per_A": 0.047}, "notes_on_the_results": {"warnings": ["Alone, the slab of Ba₃SiO₅ has states deep in its gap, as a face that isn't fully reconstructed does. Its bare levels, the dipole and the work may therefore be far from a real surface's, and so may the line-up where the crystals hardly bond.", "HfZrO₄'s bare levels, and so the dipole, are those of its partly filled plane, and may be far from a real surface's. So may the line-up, where the crystals hardly bond.", "The joined cell has rearranged, moving an atom of O in HfZrO₄ by 1.9 Å, and another search could end elsewhere."]}, "run_times": ["structure search with the learned potential PET-MAD and D3 (168 atoms): 538 s on 16 vCPUs (AMD EPYC).", "r²SCAN+rVV10 potentials and edges of a bulk crystal in our DFT code, 2 runs (12 to 18 atoms): 6 to 9 s each on 16 vCPUs (AMD EPYC).", "HSE06 band edges of a bulk crystal in our DFT code, 2 runs (12 to 18 atoms): 9 to 22 s each on 16 vCPUs (AMD EPYC, Intel Xeon).", "r²SCAN+rVV10 relaxation of a slab in our DFT code, 5 runs (72 to 168 atoms): 49 to 353 s each on 16 vCPUs (AMD EPYC, Intel Xeon).", "r²SCAN+rVV10 single point of a slab in our DFT code, 5 runs (72 to 168 atoms): 73 to 577 s each on 16 vCPUs (AMD EPYC, Intel Xeon)."]}